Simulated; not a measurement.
{"material": "R3m BaTiO₃(11-20) on Cc Cu₂SiSe₃(010)", "family": "junctions of semiconductors and insulators", "design": {"substrate": "Cu2SiSe3", "film": "BaTiO3 R3m", "fit": 1}, "method": "One abrupt interface between two stoichiometric slabs in vacuum, at 0 K, with the film strained to the substrate. Indices are on the axes of each space group's standard setting. Each crystal was relaxed beforehand in r²SCAN+rVV10 in VASP. The learned potential PET-MAD ranked its faces and endings, and with D3 chose the arrangement, and but for magnetic metals and some other magnets set the film's thinning and inner displacements and each slab's far face, which DFT holds as they are. r²SCAN+rVV10 in our DFT code (PAW, 480 eV, dipole correction) relaxed up to 6 Å on each side of the interface, and the same atoms of each slab alone, for up to three pairs of endings. The values are those of the pair with the highest work of separation less the cost of its two cuts, which is the potential's less what the bare slabs gain in DFT. Band edges are those of the unstrained bulk crystals in HSE06, plus any spin–orbit shift from r²SCAN in VASP, lined up by the atoms' potentials in each slab's middle, and followed to the interface along any field there.", "check_against_measurements": {"summary": "The valence offsets were compared with published measurements on 103 pairs, whatever face was measured, and the conduction offsets on 40, many of them derived from measured gaps. They were 0.91 and 0.93 eV off (root mean square). Half of the valence offsets were within 0.38 eV, but 19 missed by over 1 eV, and the worst by 3.9 eV. Sorted afterwards, those with a face that is said to be made neutral by a partly filled plane, or with a warning of a field, did no better than predicting no change, and those with a gap of over 6 eV were about 1.2 eV off. The work and the dipole are unchecked. About a fifth of the library was added after this comparison: most of its magnets, ordered alloys and semimetals, every crystal of over 24 atoms, and those with Pr, Nd or a noble gas.", "properties": {"valence offset": {"bar": "missed, with a mean error in a change of 0.92 eV, against a bar of 0.35 and 1.76 for predicting no change", "least_change_taken_as_resolved": "0.95 eV"}, "conduction offset": {"bar": "missed, with a mean error in a change of 0.70 eV, against a bar of 0.35 and 1.42 for predicting no change", "least_change_taken_as_resolved": "0.95 eV"}}}, "known_limit": "Our DFT code often warns that a k-mesh, which is shifted off Γ, lacks the crystal's symmetry. For 107 bulk crystals with that warning, the HSE06 gaps were within 0.1 eV of VASP's. Its effect on the slabs is untested.", "warnings": ["Nothing tests how far the two crystals would react in time, or whether this interface could be grown. Other faces, endings or oxygen contents can give very different values."], "caution": "Some of these results are doubtful; see the notes after them.", "substrate": {"formula": "Cu2SiSe3", "space_group": "Cc", "lattice_lengths_A": [6.653, 11.686, 6.659], "face": "(010)", "cells_in_the_ending": 1, "outer_planes_before_relaxing": "CuSiSe₂, Cu₂Se₂ at 2.0 Å", "on_the_relaxed_bare_face": "each element's outermost atom lies at a depth of 0.0 Å for Se, 0.9 Å for Si and 1.0 Å for Cu", "hse06_gap_eV": 1.41, "r2scan_rvv10_gap_without_spin_orbit_coupling_eV": 0.71, "spin_orbit_coupling_included": true, "bare_ionisation_energy_eV": 5.52, "bare_electron_affinity_eV": 4.11}, "film": {"formula": "BaTiO3", "space_group": "R3m", "lattice_lengths_A": [5.654, 5.654, 6.944], "face": "(11-20)", "cells_in_the_ending": 1, "outer_planes_before_relaxing": "O, BaTiO at 1.4 Å, O₂ at 2.8 Å (the cut goes through a plane of O₂, and leaves it partly filled, with O)", "on_the_relaxed_bare_face": "each element's outermost atom lies at a depth of 0.0 Å for O, 1.0 Å for Ba and 1.3 Å for Ti", "note": "The lattice lengths are the unstrained crystal's, and the bare levels the strained film's.", "hse06_gap_eV": 3.67, "r2scan_rvv10_gap_without_spin_orbit_coupling_eV": 2.6, "spin_orbit_coupling_included": true, "bare_ionisation_energy_eV": 7.39, "bare_electron_affinity_eV": 3.72}, "fit": "2 cells of BaTiO₃(11-20) on 1 of Cu₂SiSe₃(010), with [0001] along [100], in 42.0 Å² and 118 atoms; the film is strained by −2.8% and −4.7% in the plane and +2.0% along its normal", "values": {"valence_offset_eV": -2.97, "conduction_offset_eV": -0.72, "work_of_separation_J_per_m2": 1.46, "shortest_distance_across_A": 1.65, "interface_dipole_eV": -1.11, "alignment": "staggered (type II), with the lower conduction edge in BaTiO₃ and the higher valence edge in Cu₂SiSe₃"}, "standard_errors": {"valence_offset_eV": 0.07, "conduction_offset_eV": 0.07, "interface_dipole_eV": 0.07}, "definitions": {"valence_offset_eV": "The film's valence edge less the substrate's.", "conduction_offset_eV": "The film's conduction edge less the substrate's.", "work_of_separation_J_per_m2": "The energy to part the interface into two relaxed slabs, with the film still strained.", "shortest_distance_across_A": "The shortest distance between an atom of the substrate and one of the film.", "interface_dipole_eV": "How far joining raises the film's levels against the substrate's, from where a common vacuum level puts them.", "standard_errors": "Rough allowances for tied endings, a field in a slab, charge in r²SCAN's bands or a semimetal's gap on the k-mesh. They aren't statistical, and leave out the method's own error."}, "search": ["the learned potential PET-MAD, with D3's dispersion, relaxed 32 placings, and has a work of separation of 1.52 J/m² for this one", "Cu₂SiSe₃ ends, before relaxing and in one cell of its face, in CuSiSe₂, Cu₂Se₂ at 2.0 Å", "BaTiO₃ ends, before relaxing and in one cell of its face, in O, BaTiO at 1.4 Å, O₂ at 2.8 Å (the cut goes through a plane of O₂, and leaves it partly filled, with O)"], "other_endings": [], "bonding": "shortest distance across 1.65 Å (O–Si, the film's atom first); contacts within 1.17 times their covalent radii and 0.7 Å of both atoms' shortest: O–Si 2.4 per nm² at 1.65 Å, O–Cu 2.4 per nm² at 2.00 Å, Ba–Se 4.8 per nm² at 3.22–3.24 Å", "structure": {"cell_A": [[6.653, 0.0, 0.0], [2.108, 6.317, 0.0], [0.0, 0.0, 57.6]], "symbols": "Se Se Si Cu Se Cu Cu Se Cu Si Se Se Se Se Si Cu Se Cu Cu Se Cu Si Se Se Se Se Si Cu Se Cu Cu Se Cu Si Se Se Se Se Si Cu Se Cu Cu Se Cu Si Se Se O Ba Ti O O O Ba Ti O O O Ba Ti O O O Ba Ti O O O Ba Ti O O O Ba Ti O O O Ba Ti O O O Ba Ti O O O Ba Ti O O O Ba Ti O O O Ba Ti O O O Ba Ti O O O Ba Ti O O O Ba Ti O O", "substrate_atoms": 48, "positions_from_the_learned_potential_A": [[4.48, 5.41, 7.19], [6.72, 2.44, 7.35], [4.84, 3.4, 8.05], [0.56, 0.26, 8.2], [3.4, 2.3, 9.34], [5.36, 6.15, 9.29], [1.1, 3.07, 9.44], [7.73, 5.5, 9.56], [4.36, 3.16, 11.35], [2.21, 6.16, 11.38], [4.39, 5.55, 11.41], [6.66, 2.24, 11.46], [7.71, 5.4, 13.3], [3.35, 2.39, 13.37], [1.18, 3.01, 13.38], [5.43, 6.31, 13.4], [6.69, 2.36, 15.21], [2.16, 6.3, 15.25], [4.44, 3.14, 15.36], [4.42, 5.52, 15.4], [1.05, 3.16, 17.21], [5.56, 6.16, 17.24], [7.73, 5.54, 17.24], [3.33, 2.25, 17.31], [4.38, 5.4, 19.15], [6.68, 2.39, 19.22], [4.51, 3.01, 19.22], [2.11, 6.31, 19.24], [3.37, 2.36, 21.06], [5.49, 6.3, 21.09], [1.11, 3.14, 21.21], [7.75, 5.52, 21.24], [4.38, 3.16, 23.05], [2.23, 6.16, 23.08], [4.4, 5.54, 23.08], [6.65, 2.25, 23.15], [7.7, 5.4, 24.97], [3.34, 2.34, 25.0], [1.18, 3.0, 25.08], [5.38, 6.28, 25.14], [6.71, 2.36, 26.91], [2.18, 6.31, 26.91], [4.45, 3.09, 26.96], [4.39, 5.45, 27.12], [1.17, 3.14, 28.94], [5.52, 6.27, 28.93], [7.68, 5.55, 28.85], [3.4, 2.23, 28.9], [6.89, 2.47, 50.41], [4.67, 3.26, 49.37], [1.19, 3.16, 49.1], [6.97, 4.92, 49.22], [6.92, 2.49, 47.71], [2.5, 4.1, 47.78], [6.85, 4.84, 46.28], [3.5, 4.82, 46.32], [4.66, 3.26, 46.31], [2.42, 4.04, 44.85], [6.88, 2.47, 44.9], [4.69, 3.28, 43.43], [1.41, 3.31, 43.42], [6.84, 4.82, 43.43], [6.89, 2.47, 41.96], [2.42, 4.05, 42.02], [6.88, 4.86, 40.54], [3.6, 4.89, 40.54], [4.65, 3.24, 40.55], [2.42, 4.04, 39.08], [6.88, 2.47, 39.14], [4.69, 3.28, 37.66], [1.41, 3.31, 37.66], [6.84, 4.82, 37.67], [6.91, 2.48, 36.19], [2.44, 4.05, 36.19], [6.88, 4.86, 34.81], [3.52, 4.82, 34.78], [4.69, 3.27, 34.76], [2.54, 4.12, 33.28], [6.93, 2.5, 33.38], [4.7, 3.32, 31.64], [1.24, 3.2, 32.03], [6.95, 4.92, 31.96], [6.97, 2.52, 30.64], [4.62, 5.63, 50.41], [0.29, 0.11, 49.37], [3.46, 0.0, 49.1], [2.59, 1.77, 49.22], [4.65, 5.65, 47.71], [4.78, 0.95, 47.78], [2.47, 1.68, 46.28], [5.77, 1.66, 46.32], [0.28, 0.1, 46.31], [4.7, 0.89, 44.85], [4.61, 5.62, 44.9], [0.31, 0.12, 43.43], [3.68, 0.15, 43.42], [2.46, 1.66, 43.43], [4.61, 5.62, 41.96], [4.69, 0.89, 42.02], [2.5, 1.7, 40.54], [5.87, 1.73, 40.54], [0.27, 0.09, 40.55], [4.7, 0.89, 39.08], [4.61, 5.62, 39.14], [0.31, 0.12, 37.66], [3.68, 0.15, 37.66], [2.46, 1.66, 37.67], [4.64, 5.64, 36.18], [4.72, 0.9, 36.2], [2.5, 1.69, 34.81], [5.84, 1.7, 34.82], [0.3, 0.12, 34.76], [4.81, 0.96, 33.23], [4.66, 5.65, 33.3], [0.35, 0.12, 31.62], [3.61, 0.11, 32.1], [2.58, 1.73, 31.97], [4.87, 5.8, 30.37]], "relaxed_positions_A": [[4.48, 5.41, 7.19], [6.72, 2.44, 7.35], [4.84, 3.4, 8.05], [0.56, 0.26, 8.2], [3.4, 2.3, 9.34], [5.36, 6.15, 9.29], [1.1, 3.07, 9.44], [7.73, 5.5, 9.56], [4.36, 3.16, 11.35], [2.21, 6.16, 11.38], [4.39, 5.55, 11.41], [6.66, 2.24, 11.46], [7.71, 5.4, 13.3], [3.35, 2.39, 13.37], [1.18, 3.01, 13.38], [5.43, 6.31, 13.4], [6.69, 2.36, 15.21], [2.16, 6.3, 15.25], [4.44, 3.14, 15.36], [4.42, 5.52, 15.4], [1.05, 3.16, 17.21], [5.56, 6.16, 17.24], [7.73, 5.54, 17.24], [3.33, 2.25, 17.31], [4.38, 5.4, 19.15], [6.68, 2.39, 19.22], [4.51, 3.01, 19.22], [2.11, 6.31, 19.24], [3.37, 2.36, 21.06], [5.49, 6.3, 21.09], [1.11, 3.14, 21.21], [7.75, 5.52, 21.24], [4.38, 3.16, 23.05], [2.23, 6.16, 23.08], [4.4, 5.54, 23.08], [6.65, 2.25, 23.15], [7.71, 5.41, 24.99], [3.35, 2.35, 25.01], [1.19, 3.0, 25.08], [5.41, 6.28, 25.13], [6.74, 2.39, 26.95], [2.18, 6.34, 26.92], [4.48, 3.1, 26.97], [4.39, 5.46, 27.09], [1.22, 3.17, 29.0], [5.5, 6.26, 28.92], [7.68, 5.57, 28.85], [3.43, 2.23, 28.9], [6.87, 2.46, 50.4], [4.65, 3.26, 49.36], [1.18, 3.15, 49.09], [6.95, 4.92, 49.21], [6.9, 2.48, 47.7], [2.49, 4.1, 47.77], [6.83, 4.83, 46.27], [3.48, 4.81, 46.31], [4.64, 3.25, 46.3], [2.41, 4.04, 44.84], [6.87, 2.46, 44.89], [4.68, 3.27, 43.42], [1.39, 3.3, 43.41], [6.83, 4.82, 43.42], [6.87, 2.46, 41.95], [2.4, 4.04, 42.01], [6.87, 4.85, 40.53], [3.59, 4.88, 40.53], [4.64, 3.24, 40.54], [2.41, 4.04, 39.07], [6.87, 2.46, 39.13], [4.68, 3.27, 37.65], [1.39, 3.3, 37.65], [6.83, 4.82, 37.66], [6.9, 2.47, 36.19], [2.43, 4.05, 36.19], [6.87, 4.85, 34.79], [3.51, 4.82, 34.77], [4.68, 3.26, 34.76], [2.53, 4.12, 33.26], [6.93, 2.5, 33.38], [4.69, 3.32, 31.65], [1.24, 3.19, 32.01], [6.92, 4.9, 31.97], [6.94, 2.5, 30.64], [4.6, 5.62, 50.4], [0.27, 0.1, 49.36], [3.45, -0.01, 49.09], [2.57, 1.76, 49.21], [4.63, 5.64, 47.7], [4.76, 0.94, 47.77], [2.45, 1.67, 46.27], [5.75, 1.65, 46.31], [0.26, 0.09, 46.3], [4.68, 0.88, 44.84], [4.59, 5.62, 44.89], [0.3, 0.11, 43.42], [3.67, 0.14, 43.41], [2.45, 1.66, 43.42], [4.6, 5.62, 41.95], [4.68, 0.88, 42.01], [2.49, 1.69, 40.53], [5.86, 1.72, 40.53], [0.26, 0.08, 40.54], [4.68, 0.88, 39.07], [4.59, 5.62, 39.13], [0.3, 0.11, 37.65], [3.67, 0.14, 37.65], [2.45, 1.66, 37.66], [4.63, 5.63, 36.18], [4.71, 0.89, 36.19], [2.49, 1.69, 34.79], [5.83, 1.7, 34.81], [0.29, 0.11, 34.76], [4.81, 0.96, 33.19], [4.66, 5.65, 33.29], [0.35, 0.1, 31.63], [3.6, 0.1, 32.08], [2.55, 1.72, 31.98], [4.86, 5.79, 30.35]], "largest_force_eV_per_A": 0.012}, "notes_on_the_results": {"warnings": ["The slab of BaTiO₃ carries a field, by which its levels are put 0.49 eV lower at the interface than in its middle. The values are less sure for that.", "In the slab of BaTiO₃, the elements' potentials have shifted from the bulk's by amounts that differ by 0.29 eV, and their mean places its edges.", "BaTiO₃'s bare levels, and so the dipole, are those of its partly filled plane, and may be far from a real surface's. So may the line-up, where the crystals hardly bond.", "The joined cell has next to no gap in r²SCAN, so the offsets depend on how the states there are filled."]}, "run_times": ["structure search with the learned potential PET-MAD and D3 (118 atoms): 556 s on 16 vCPUs (AMD EPYC).", "r²SCAN+rVV10 potentials and edges of a bulk crystal in our DFT code, 2 runs (5 to 12 atoms): 8 to 14 s each on 16 vCPUs (AMD EPYC, Intel Xeon).", "HSE06 band edges of a bulk crystal in our DFT code, 2 runs (5 to 12 atoms): 6 to 31 s each on 16 vCPUs (AMD EPYC).", "r²SCAN+rVV10 relaxation of a slab in our DFT code, 3 runs (48 to 118 atoms): 91 to 734 s each on 16 vCPUs (AMD EPYC, Intel Xeon).", "r²SCAN+rVV10 single point of a slab in our DFT code, 3 runs (48 to 118 atoms): 59 to 227 s each on 16 vCPUs (Intel Xeon)."]}